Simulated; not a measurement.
{"reaction": "WF6 + HCl → WClF5 + HF", "what": "Protolysis in the gas: the Cl of HCl takes the place of F on W, and that leaves with its H.", "about": "One reaction of two uncharged molecules in the gas. The first is a precursor for atomic layer or chemical vapour deposition, a fragment of one or the product of its earlier exchanges, and the other a co-reactant, etchant, by-product or radical that it may meet. Such reactions run where doses overlap, and are only analogues of those on a surface. The reaction was listed by rule, so the same pair may react faster in another way, and its molecules may never have been made. Each is taken as a monomer, though some, such as BH3 and many of Al's, dimerise. Formulas show which atoms are joined, and no multiple bonds.", "method": {"program": "PySCF 2.15.1, in Gaussian basis sets with density fitting. Elements beyond Kr have scalar-relativistic core potentials, and lighter ones no relativity.", "search": "The learned potential OrbMol-v2 searched each molecule's shapes, conformers and spins. It sought the path from random guesses with the bonds half made, and by drawing the free molecules together, and followed each saddle down on both sides. Isomers of one complex are taken to interconvert freely.", "structures": "The lowest few forms of each molecule and the lowest path's saddles were relaxed in ωB97X-D3(BJ), in def2-TZVP with def2-SVP on C and H. So were that path's intermediates, and the reactants' complex and the deepest one where the potential binds them by over 34 kJ/mol, in one whole spin. That functional also gave the harmonic vibrations (by finite differences), the dipoles, the Mayer bond orders and the Hirshfeld charges, whose free atoms are spherical, spin-restricted Hartree–Fock ones.", "energies": "Single points on those structures in def2-TZVPD, with no counterpoise correction. ωB97M-V is the main method, and each molecule has the spin that is lowest in it. Open shells are unrestricted, and so is a singlet saddle, pair's complex or molecule with a partly filled d shell, where ωB97X-D3(BJ) finds that lower. Those states were tested for stability only in that functional, from which the others start. The d⁰ molecules of Cr, Ru and Os were tested too, unless a doubt says otherwise, but are taken as open shells only where all four functionals prefer that by 8 kJ/mol or more, since exact exchange favours it. Other singlet molecules are restricted and untested. r²SCAN has no exact exchange, and usually puts barriers too low. Spin–orbit coupling is left out, but for the levels of free O, OH and halogen atoms, which are from separate first-order PBE0 runs in our DFT code.", "CCSD(T)": "On restricted Hartree–Fock orbitals with a frozen core, in def2-TZVPP, plus MP2's change on going to def2-QZVPP. It isn't extrapolated to a complete basis. Transition metals' outer s and p shells, and the d shells of Ga to Br and In to I, are correlated in these valence bases with no counterpoise correction, which overbinds their saddles and complexes (by up to 26 kJ/mol, or 39%, in a few tests in MP2).", "thermal_terms": "Ideal gases at 1 bar, of rigid rotors with unscaled harmonic vibrations, each in one conformer. The entropy of modes under about 100 cm⁻¹ is damped by Grimme's formula. All the methods share these terms.", "rates": "Transition-state theory from the free reactants over each saddle, with Eckart's tunnelling. That is in series with their meeting, as hard spheres 5 Å across, and with the products' parting, by detailed balance with such a meeting (or for a single product, with its falling apart at kT/h). They're forward rates, in the limit of high pressure, with any complex in a steady state. An error of 10 kJ/mol changes one eightfold at 300 °C. The shared entropies' error can be tenfold too, and isn't in the spread."}, "known_errors": ["Against measurements on small molecules, ωB97M-V missed three of our five marks. Its reaction enthalpies are off by 7 kJ/mol on average (8%) in 27 cases with no transition metal, which passed, and by 20 (24%) in 14 with one, which missed. Its 16 rates of abstraction are off threefold on average, which passed. Its 12 other rates are off twentyfold, and their changes between like cases by 106%, which missed. The worst are its only two of transition metals: Ti(NMe2)4 with NH3 is ten million times too slow, for no known reason, and Fe(CO)4 with H2, which changes spin, 20,000 times too fast. Its 20 activation energies are off by 7 kJ/mol (42%), which missed. In that order CCSD(T), which lacks that Ti case, is off by 6%, 16%, elevenfold, eightfold and 21%. Four more cases have no calculated rate. Nearly all the rates are of silanes and germanes, and none is of Mo, W, Ru, Rh or Ir, nor of an exchange between centres, a silylation, an addition to an oxo or a transfer of O.", "In 47 random cases with a rate, most of them small, a separate search from other random starts gave one over ten times higher in 1 (2%), by 300,000 times, and over ten times lower in 2.", "DFT refines only the potential's lowest saddle for a stage, unless that fails. "], "molecules": {"WF6": {"spin": "singlet", "reacting_bonds": ["W–F 1.84 Å, order 1.09"], "charges_e": ["W +0.99"], "dipole_D": 0.0, "symmetry_number": 24}, "HCl": {"spin": "singlet", "reacting_bonds": ["H–Cl 1.28 Å, order 0.99"], "dipole_D": 1.26, "symmetry_number": 1}, "WClF5": {"spin": "singlet", "reacting_bonds": ["W–Cl 2.26 Å, order 1.21"], "charges_e": ["W +0.91"], "dipole_D": 0.76, "symmetry_number": 4}, "HF": {"spin": "singlet", "reacting_bonds": ["H–F 0.93 Å, order 0.97"], "dipole_D": 1.9, "symmetry_number": 1}}, "reaction_enthalpy_at_298_K_kJ_mol": {"ωB97M-V": 44.1, "PW6B95-D3(BJ)": 34.9, "PBE0-D3(BJ)": 33.4, "r²SCAN-D4": 40.6, "CCSD(T)": 37.4, "range": "10.7 kJ/mol, 28% of their mean size", "signs": "agree"}, "of_which_zero_point_kJ_mol": 3.7, "reaction_entropy_at_298_K_J_mol_K": 12.3, "ωB97M-V_reaction_free_energy_at_1_bar_kJ_mol": {"100 °C": 39.6, "200 °C": 38.4, "300 °C": 37.1, "400 °C": 35.9}, "paths": [{"whole_spin": "singlet", "tries": 192, "path": "The lowest found. A lower one may exist.", "stages": [{"saddle_between": "the reactants' complex and the products' complex, by descents in DFT", "imaginary_mode_cm-1": "513i", "enthalpy_over_the_free_reactants_at_298_K_kJ_mol": {"ωB97M-V": 106.0, "PW6B95-D3(BJ)": 102.2, "PBE0-D3(BJ)": 98.3, "r²SCAN-D4": 88.9, "CCSD(T)": 107.5, "range": "18.6 kJ/mol, 18% of their mean size", "signs": "agree"}, "of_which_zero_point_kJ_mol": 2.6, "entropy_at_298_K_J_mol_K": -130.1, "parting": ["W–F 2.08 Å, order 0.59", "H–Cl 1.47 Å, order 0.60"], "forming": ["W–Cl 2.63 Å, order 0.56", "H–F 1.22 Å, order 0.35"], "charge_on_the_first_reactants_atoms_e": -0.05, "structure_Å": "W 0.00 0.00 0.00; F 1.81 0.20 -0.10; F 0.01 1.62 0.88; F -0.50 -0.45 1.71; F -1.76 0.01 -0.50; F 0.19 -0.65 -1.96; F 0.32 -1.81 0.06; Cl 0.05 1.87 -1.85; H 0.15 0.50 -2.37"}]}], "rates": {"°C": [100, 200, 300, 400], "log10_rate_constant_cm3_per_molecule_and_s": {"ωB97M-V": [-28.0, -24.7, -22.6, -21.1], "PW6B95-D3(BJ)": [-27.5, -24.3, -22.2, -20.8], "PBE0-D3(BJ)": [-26.9, -23.9, -21.9, -20.5], "r²SCAN-D4": [-25.6, -22.8, -21.0, -19.7], "CCSD(T)": [-28.2, -24.9, -22.7, -21.2], "range": [2.6, 2.1, 1.7, 1.5]}, "ωB97M-V_log10_chance_per_collision": [-18.6, -15.4, -13.3, -11.8], "ωB97M-V_limited_at_300_°C_by": "a saddle", "ωB97M-V_tunnelling_factor_at_the_highest_saddle": [1.2, 1.1, 1.1, 1.1]}, "doubts": ["Some of these results are doubtful; see the notes after them."], "notes_on_the_results": {"doubts": ["On the potential the singlet saddle's descent towards the products stops in a strained form, about 41 kJ/mol over them. The way between the two wasn't sought, so the barrier may be higher."]}, "run_times": ["search over shapes, conformers and spins, with the learned potential OrbMol-v2, 4 runs (2 to 7 atoms): 10 to 24 s each on 4 vCPUs (AMD EPYC, Intel Xeon).", "ωB97X-D3(BJ) relaxations and vibrations, and single points in four functionals, in PySCF, 2 runs (7 atoms): 278 to 458 s each on 8 vCPUs (AMD EPYC).", "ωB97X-D3(BJ) relaxations and vibrations, and single points in four functionals, in PySCF, 2 runs (2 atoms): 8 to 10 s each on 4 vCPUs (AMD EPYC).", "search for a reaction's path, with the learned potential OrbMol-v2, 2 runs (9 atoms): 167 to 399 s each on 16 vCPUs (AMD EPYC).", "ωB97X-D3(BJ) saddle search and vibrations, and single points in four functionals, in PySCF (9 atoms): 1,768 s on 8 vCPUs (AMD EPYC).", "CCSD(T) in a triple-zeta basis, and MP2 in that and a quadruple-zeta one, in PySCF, 3 runs (7 to 9 atoms): 630 to 2,014 s each on 16 vCPUs (AMD EPYC).", "CCSD(T) in a triple-zeta basis, and MP2 in that and a quadruple-zeta one, in PySCF, 2 runs (2 atoms): 4 s each on 4 vCPUs (AMD EPYC)."]}